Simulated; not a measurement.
{"material": "P3₁21 AlPO₄(10-10) on P3₁21 GeO₂(10-10)", "family": "junctions of semiconductors and insulators", "design": {"substrate": "GeO2 P3_121", "film": "AlPO4", "fit": 1}, "method": "One abrupt interface between two stoichiometric slabs in vacuum, at 0 K, with the film strained to the substrate. Indices are on the axes of each space group's standard setting. Each crystal was relaxed beforehand in r²SCAN+rVV10 in VASP. The learned potential PET-MAD ranked its faces and endings, and with D3 chose the arrangement, and but for magnetic metals and some other magnets set the film's thinning and inner displacements and each slab's far face, which DFT holds as they are. r²SCAN+rVV10 in our DFT code (PAW, 480 eV, dipole correction) relaxed up to 6 Å on each side of the interface, and the same atoms of each slab alone, for up to three pairs of endings. The values are those of the pair whose joined cell has the lowest energy in that DFT, once their unlike far faces are allowed for. The joined cells have the same atoms, and what one far face costs more than another is taken from single points of the same method, on slabs as wide as one repeat of the ending, which have those far faces, as the potential relaxed them, under the same top. Band edges are those of the unstrained bulk crystals in HSE06, plus any spin–orbit shift, lined up by the atoms' potentials in each slab's middle, and followed to the interface along any field there. The spin–orbit shifts of GeO₂ are from r²SCAN in VASP.", "check_against_measurements": {"summary": "The valence offsets were compared with published measurements on 103 pairs, whatever face was measured, and the conduction offsets on 40, many of them derived from measured gaps. They were 0.91 and 0.93 eV off (root mean square). Half of the valence offsets were within 0.38 eV, but 19 missed by over 1 eV, and the worst by 3.9 eV. Sorted afterwards, those with a face that is said to be made neutral by a partly filled plane, or with a warning of a field, did no better than predicting no change, and those with a gap of over 6 eV were about 1.2 eV off. The work and the dipole are unchecked. About a fifth of the library was added after this comparison: most of its magnets, ordered alloys and semimetals, every crystal of over 24 atoms, and those with Pr, Nd or a noble gas.", "properties": {"valence offset": {"bar": "missed, with a mean error in a change of 0.92 eV, against a bar of 0.35 and 1.76 for predicting no change", "least_change_taken_as_resolved": "0.95 eV"}, "conduction offset": {"bar": "missed, with a mean error in a change of 0.70 eV, against a bar of 0.35 and 1.42 for predicting no change", "least_change_taken_as_resolved": "0.95 eV"}}}, "warnings": ["Nothing tests how far the two crystals would react in time, or whether this interface could be grown. Other faces, endings or oxygen contents can give very different values."], "caution": "Some of these results are doubtful; see the notes after them.", "substrate": {"formula": "GeO2", "space_group": "P3_121", "lattice_lengths_A": [4.927, 4.927, 5.651], "face": "(10-10)", "cells_in_the_ending": 1, "outer_planes_before_relaxing": "O, Ge at 0.4 Å, O at 0.7 Å, O at 1.7 Å", "on_the_relaxed_bare_face": "each element's outermost atom lies at a depth of 0.0 Å for O and 0.9 Å for Ge", "hse06_gap_eV": 5.43, "r2scan_rvv10_gap_without_spin_orbit_coupling_eV": 4.14, "spin_orbit_coupling_included": true, "bare_ionisation_energy_eV": 9.72, "bare_electron_affinity_eV": 4.29}, "film": {"formula": "AlPO4", "space_group": "P3_121", "lattice_lengths_A": [4.892, 4.892, 10.883], "face": "(10-10)", "cells_in_the_ending": 1, "outer_planes_before_relaxing": "O, PO at 1.2 Å, AlO at 1.8 Å, O₂ at 2.4 Å", "on_the_relaxed_bare_face": "each element's outermost atom lies at a depth of 0.0 Å for O, 1.2 Å for P and 1.8 Å for Al", "note": "The lattice lengths are the unstrained crystal's, and the bare levels the strained film's.", "hse06_gap_eV": 7.84, "r2scan_rvv10_gap_without_spin_orbit_coupling_eV": 6.56, "spin_orbit_coupling_included": false, "bare_ionisation_energy_eV": null, "bare_electron_affinity_eV": null}, "fit": "1 cell of AlPO₄(10-10) on 2 of GeO₂(10-10), with [1-210] along [1-210], in 55.7 Å² and 180 atoms; the film is strained by +3.8% and +0.7% in the plane and −2.1% along its normal", "values": {"valence_offset_eV": 0.5, "conduction_offset_eV": 2.91, "work_of_separation_J_per_m2": null, "shortest_distance_across_A": 1.71, "interface_dipole_eV": null, "alignment": "staggered (type II), with the lower conduction edge in GeO₂ and the higher valence edge in AlPO₄"}, "standard_errors": {}, "definitions": {"valence_offset_eV": "The film's valence edge less the substrate's.", "conduction_offset_eV": "The film's conduction edge less the substrate's.", "work_of_separation_J_per_m2": "The energy to part the interface into two relaxed slabs, with the film still strained.", "shortest_distance_across_A": "The shortest distance between an atom of the substrate and one of the film.", "interface_dipole_eV": "How far joining raises the film's levels against the substrate's, from where a common vacuum level puts them."}, "search": ["GeO₂ ends, before relaxing and in one cell of its face, in O, Ge at 0.4 Å, O at 0.7 Å, O at 1.7 Å", "AlPO₄ ends, before relaxing and in one cell of its face, in O, PO at 1.2 Å, AlO at 1.8 Å, O₂ at 2.4 Å", "AlPO₄ is chiral, and the search may have laid it in either hand"], "other_endings": null, "bonding": "shortest distance across 1.71 Å (Al–O, the film's atom first); contacts within 1.17 times their covalent radii and 0.7 Å of both atoms' shortest: Al–O 3.6 per nm² at 1.71–1.75 Å, O–Ge 3.6 per nm² at 1.79–1.84 Å", "structure": {"cell_A": [[4.927, 0.0, 0.0], [0.0, 11.301, 0.0], [0.0, 0.0, 57.6]], "symbols": "O O Ge Ge O O O Ge O O O Ge Ge O O O Ge O O O Ge Ge O O O Ge O O O Ge Ge O O O Ge O O O Ge Ge O O O Ge O O O Ge Ge O O O Ge O O O Ge Ge O O O Ge O O O Ge Ge O O O Ge O O O Ge Ge O O O Ge O O O Ge Ge O O O Ge O O O P Al O O O O Al P O O O O O O P Al Al P O O O O O O Al P O O O O O O P Al Al P O O O O O O Al P O O O O O O P Al Al P O O O O O O Al P O O O O O O P Al Al P O O O O O O Al P O O O O Al P O O", "substrate_atoms": 90, "positions_from_the_learned_potential_A": [[1.28, 1.76, 6.98], [1.88, 4.44, 7.38], [3.36, 4.08, 8.12], [1.12, 0.38, 7.86], [4.4, 5.41, 8.23], [3.79, 2.59, 8.81], [1.83, 0.46, 9.54], [2.71, 1.86, 10.03], [1.73, 3.27, 10.4], [3.75, 1.38, 11.34], [4.37, 4.26, 11.7], [1.1, 3.77, 11.95], [3.56, 0.0, 12.4], [1.91, 5.16, 12.63], [1.3, 2.37, 12.98], [4.19, 0.49, 13.95], [0.26, 1.88, 14.3], [4.19, 3.28, 14.65], [1.3, 1.4, 15.62], [1.91, 4.26, 15.97], [3.56, 3.77, 16.21], [1.1, 0.0, 16.66], [4.37, 5.16, 16.9], [3.76, 2.37, 17.25], [1.73, 0.49, 18.22], [2.73, 1.88, 18.57], [1.73, 3.28, 18.92], [3.76, 1.4, 19.89], [4.37, 4.26, 20.24], [1.1, 3.77, 20.47], [3.56, 0.0, 20.93], [1.91, 5.16, 21.17], [1.3, 2.37, 21.52], [4.21, 0.46, 22.47], [0.33, 1.81, 22.84], [4.29, 3.16, 23.36], [1.5, 1.24, 23.98], [2.01, 4.18, 24.61], [3.69, 3.78, 24.87], [1.23, 0.03, 25.21], [4.5, 5.24, 25.39], [3.86, 2.63, 26.16], [1.53, 0.92, 26.67], [2.88, 1.8, 27.31], [2.49, 2.6, 28.79], [1.28, 7.41, 6.98], [1.88, 10.09, 7.38], [3.36, 9.73, 8.12], [1.12, 6.03, 7.86], [4.4, 11.06, 8.23], [3.79, 8.24, 8.81], [1.83, 6.11, 9.54], [2.71, 7.51, 10.03], [1.73, 8.92, 10.4], [3.75, 7.03, 11.34], [4.37, 9.92, 11.7], [1.1, 9.42, 11.95], [3.56, 5.65, 12.4], [1.91, 10.81, 12.63], [1.3, 8.02, 12.98], [4.19, 6.14, 13.95], [0.26, 7.53, 14.3], [4.19, 8.93, 14.65], [1.3, 7.05, 15.62], [1.91, 9.91, 15.97], [3.56, 9.42, 16.21], [1.1, 5.65, 16.66], [4.37, 10.81, 16.9], [3.76, 8.02, 17.25], [1.73, 6.14, 18.22], [2.73, 7.53, 18.57], [1.73, 8.93, 18.92], [3.76, 7.05, 19.89], [4.37, 9.91, 20.24], [1.1, 9.42, 20.47], [3.56, 5.65, 20.93], [1.91, 10.81, 21.17], [1.3, 8.02, 21.52], [4.26, 6.09, 22.47], [0.34, 7.47, 22.87], [4.23, 8.76, 23.41], [1.44, 6.99, 24.15], [2.04, 9.83, 24.83], [3.71, 9.33, 24.97], [1.26, 5.63, 25.23], [4.5, 10.84, 25.32], [3.9, 8.06, 26.19], [2.0, 5.96, 26.78], [2.69, 7.46, 27.32], [1.48, 8.66, 27.48], [4.53, 3.2, 50.62], [2.49, 4.26, 49.48], [3.97, 3.78, 49.41], [1.44, 5.35, 48.73], [4.71, 5.06, 48.85], [4.03, 2.81, 48.16], [3.78, 8.03, 48.28], [1.88, 6.47, 47.56], [3.52, 2.76, 46.56], [2.89, 7.62, 47.2], [2.01, 8.74, 46.6], [1.88, 3.44, 46.4], [3.66, 6.98, 45.97], [3.69, 1.24, 45.79], [4.57, 4.18, 45.44], [4.68, 10.26, 45.4], [1.17, 3.85, 45.1], [1.28, 9.4, 45.21], [3.56, 5.74, 44.82], [3.73, 0.0, 44.86], [1.92, 5.05, 44.53], [2.33, 10.73, 44.67], [1.18, 2.66, 44.15], [1.13, 8.07, 44.03], [4.21, 0.53, 43.49], [4.31, 6.36, 43.37], [0.23, 1.88, 42.9], [0.25, 7.53, 42.9], [4.3, 8.7, 42.43], [4.21, 3.22, 42.31], [1.14, 7.0, 41.78], [1.21, 1.16, 41.66], [2.29, 4.34, 41.19], [2.12, 10.15, 41.19], [3.69, 3.77, 40.98], [3.69, 9.42, 40.97], [1.23, 5.64, 40.68], [1.23, 11.29, 40.68], [4.59, 4.9, 40.47], [4.75, 10.72, 40.47], [3.68, 2.6, 40.0], [3.6, 8.07, 39.87], [1.75, 0.53, 39.35], [1.84, 6.36, 39.22], [2.69, 1.88, 38.75], [2.71, 7.53, 38.75], [1.84, 8.7, 38.28], [1.74, 3.22, 38.16], [3.6, 7.0, 37.63], [3.68, 1.16, 37.51], [4.75, 4.34, 37.04], [4.58, 10.15, 37.04], [1.23, 3.77, 36.83], [1.23, 9.42, 36.82], [3.69, 5.64, 36.53], [3.69, 11.29, 36.53], [2.12, 4.9, 36.32], [2.29, 10.72, 36.32], [1.21, 2.6, 35.85], [1.14, 8.07, 35.72], [4.21, 0.53, 35.2], [4.31, 6.36, 35.07], [0.23, 1.88, 34.61], [0.25, 7.53, 34.6], [4.3, 8.7, 34.13], [4.21, 3.22, 34.01], [1.17, 7.1, 33.46], [1.29, 0.96, 33.61], [2.32, 4.48, 33.16], [2.79, 10.61, 32.55], [3.69, 3.94, 32.77], [4.01, 9.39, 32.53], [1.32, 5.7, 32.45], [1.51, 0.12, 32.36], [4.64, 5.07, 32.36], [0.43, 10.38, 32.08], [3.59, 3.03, 31.56], [3.73, 8.04, 31.37], [1.57, 1.13, 31.23], [2.2, 6.08, 30.98], [2.83, 2.0, 30.4], [2.72, 7.4, 30.41], [1.53, 8.33, 30.26], [3.35, 7.11, 29.0], [4.01, 0.71, 30.19], [4.36, 9.74, 29.14], [1.12, 9.4, 28.97], [3.62, 11.06, 29.08], [2.12, 10.8, 29.15], [3.96, 0.44, 27.74]], "relaxed_positions_A": [[1.28, 1.76, 6.98], [1.88, 4.44, 7.38], [3.36, 4.08, 8.12], [1.12, 0.38, 7.86], [4.4, 5.41, 8.23], [3.79, 2.59, 8.81], [1.83, 0.46, 9.54], [2.71, 1.86, 10.03], [1.73, 3.27, 10.4], [3.75, 1.38, 11.34], [4.37, 4.26, 11.7], [1.1, 3.77, 11.95], [3.56, 0.0, 12.4], [1.91, 5.16, 12.63], [1.3, 2.37, 12.98], [4.19, 0.49, 13.95], [0.26, 1.88, 14.3], [4.19, 3.28, 14.65], [1.3, 1.4, 15.62], [1.91, 4.26, 15.97], [3.56, 3.77, 16.21], [1.1, 0.0, 16.66], [4.37, 5.16, 16.9], [3.76, 2.37, 17.25], [1.73, 0.49, 18.22], [2.73, 1.88, 18.57], [1.73, 3.28, 18.92], [3.76, 1.4, 19.89], [4.37, 4.26, 20.24], [1.1, 3.77, 20.47], [3.56, 0.0, 20.93], [1.91, 5.16, 21.17], [1.3, 2.37, 21.52], [4.21, 0.46, 22.47], [0.33, 1.81, 22.84], [4.28, 3.17, 23.35], [1.5, 1.24, 23.98], [2.0, 4.19, 24.59], [3.68, 3.78, 24.85], [1.23, 0.02, 25.2], [4.49, 5.24, 25.39], [3.86, 2.62, 26.14], [1.52, 0.93, 26.66], [2.88, 1.8, 27.3], [2.5, 2.6, 28.78], [1.28, 7.41, 6.98], [1.88, 10.09, 7.38], [3.36, 9.73, 8.12], [1.12, 6.03, 7.86], [4.4, 11.06, 8.23], [3.79, 8.24, 8.81], [1.83, 6.11, 9.54], [2.71, 7.51, 10.03], [1.73, 8.92, 10.4], [3.75, 7.03, 11.34], [4.37, 9.92, 11.7], [1.1, 9.42, 11.95], [3.56, 5.65, 12.4], [1.91, 10.81, 12.63], [1.3, 8.02, 12.98], [4.19, 6.14, 13.95], [0.26, 7.53, 14.3], [4.19, 8.93, 14.65], [1.3, 7.05, 15.62], [1.91, 9.91, 15.97], [3.56, 9.42, 16.21], [1.1, 5.65, 16.66], [4.37, 10.81, 16.9], [3.76, 8.02, 17.25], [1.73, 6.14, 18.22], [2.73, 7.53, 18.57], [1.73, 8.93, 18.92], [3.76, 7.05, 19.89], [4.37, 9.91, 20.24], [1.1, 9.42, 20.47], [3.56, 5.65, 20.93], [1.91, 10.81, 21.17], [1.3, 8.02, 21.52], [4.25, 6.09, 22.47], [0.34, 7.47, 22.87], [4.22, 8.76, 23.39], [1.45, 6.99, 24.14], [2.04, 9.83, 24.81], [3.7, 9.32, 24.96], [1.25, 5.64, 25.22], [4.49, 10.83, 25.31], [3.9, 8.05, 26.18], [1.98, 5.96, 26.78], [2.69, 7.47, 27.31], [1.49, 8.67, 27.46], [4.54, 3.21, 50.61], [2.5, 4.26, 49.46], [3.99, 3.78, 49.4], [1.46, 5.36, 48.72], [4.72, 5.06, 48.83], [4.04, 2.82, 48.14], [3.79, 8.04, 48.27], [1.89, 6.47, 47.54], [3.53, 2.76, 46.55], [2.91, 7.62, 47.18], [2.02, 8.74, 46.59], [1.9, 3.45, 46.39], [3.67, 6.98, 45.95], [3.71, 1.24, 45.78], [4.58, 4.18, 45.42], [4.69, 10.26, 45.39], [1.19, 3.85, 45.09], [1.3, 9.4, 45.19], [3.57, 5.75, 44.8], [3.74, 0.01, 44.84], [1.93, 5.05, 44.51], [2.34, 10.74, 44.65], [1.2, 2.67, 44.14], [1.14, 8.08, 44.02], [4.22, 0.53, 43.48], [4.32, 6.36, 43.36], [0.24, 1.88, 42.89], [0.26, 7.53, 42.89], [4.31, 8.7, 42.42], [4.22, 3.22, 42.29], [1.15, 7.0, 41.77], [1.22, 1.16, 41.64], [2.3, 4.34, 41.18], [2.13, 10.15, 41.17], [3.7, 3.77, 40.97], [3.7, 9.43, 40.96], [1.24, 5.64, 40.67], [1.24, 11.29, 40.66], [4.6, 4.91, 40.46], [4.76, 10.72, 40.45], [3.69, 2.6, 39.98], [3.61, 8.07, 39.85], [1.76, 0.53, 39.33], [1.85, 6.36, 39.21], [2.71, 1.88, 38.74], [2.72, 7.53, 38.74], [1.85, 8.7, 38.27], [1.76, 3.22, 38.15], [3.61, 7.0, 37.62], [3.69, 1.16, 37.49], [4.76, 4.34, 37.03], [4.6, 10.15, 37.02], [1.24, 3.77, 36.82], [1.24, 9.43, 36.81], [3.7, 5.64, 36.52], [3.7, 11.29, 36.51], [2.13, 4.91, 36.31], [2.3, 10.72, 36.3], [1.22, 2.6, 35.83], [1.15, 8.07, 35.7], [4.22, 0.53, 35.18], [4.32, 6.36, 35.06], [0.24, 1.88, 34.59], [0.26, 7.53, 34.59], [4.31, 8.7, 34.12], [4.22, 3.22, 34.0], [1.18, 7.1, 33.44], [1.29, 0.96, 33.58], [2.33, 4.48, 33.15], [2.78, 10.61, 32.53], [3.7, 3.94, 32.75], [4.01, 9.39, 32.52], [1.32, 5.7, 32.44], [1.51, 0.12, 32.34], [4.64, 5.07, 32.33], [0.42, 10.38, 32.06], [3.58, 3.02, 31.55], [3.73, 8.04, 31.36], [1.57, 1.13, 31.2], [2.19, 6.09, 30.96], [2.83, 2.0, 30.38], [2.72, 7.4, 30.4], [1.53, 8.34, 30.24], [3.36, 7.11, 28.99], [4.01, 0.71, 30.17], [4.36, 9.74, 29.11], [1.11, 9.41, 28.95], [3.62, 11.07, 29.06], [2.12, 10.81, 29.12], [3.96, 0.44, 27.71]], "largest_force_eV_per_A": 0.078}, "notes_on_the_results": {"warnings": ["Alone, the slab of GeO₂ has states deep in its gap, as a face that isn't fully reconstructed does. Its bare levels, the dipole and the work may therefore be far from a real surface's, and so may the line-up where the crystals hardly bond.", "Alone, the slab of AlPO₄ has states deep in its gap, as a face that isn't fully reconstructed does. Its bare levels, the dipole and the work may therefore be far from a real surface's, and so may the line-up where the crystals hardly bond.", "The joined cell has rearranged, moving an atom of O in GeO₂ by 1.7 Å, and another search could end elsewhere.", "Alone, the slab of GeO₂ has rearranged, moving an atom of Ge by 1.6 Å. Its bare levels are that slab's, and the work is measured against it.", "Alone, the slab of AlPO₄ has rearranged, moving an atom of Al by 1.3 Å. Its bare levels are that slab's, and the work is measured against it.", "The comparison with measurements ranked the pairs of endings by their works of separation less the learned potential's costs of cutting their faces, and wasn't repeated with this ranking."], "why_null": "Values of bare_ionisation_energy_eV, bare_electron_affinity_eV, work_of_separation_J_per_m2, interface_dipole_eV and other_endings that aren't known to be sound are left out."}, "run_times": ["structure search with the learned potential PET-MAD and D3 (180 atoms): 687 s on 16 vCPUs (AMD EPYC).", "r²SCAN+rVV10 potentials and edges of a bulk crystal in our DFT code, 2 runs (9 to 18 atoms): 4 to 5 s each on 16 vCPUs (AMD EPYC).", "HSE06 band edges of a bulk crystal in our DFT code, 2 runs (9 to 18 atoms): 9 to 13 s each on 16 vCPUs (AMD EPYC).", "r²SCAN+rVV10 relaxation of a slab in our DFT code, 5 runs (90 to 180 atoms): 32 to 321 s each on 16 vCPUs (AMD EPYC).", "r²SCAN+rVV10 single point of a slab in our DFT code, 5 runs (90 to 180 atoms): 34 to 101 s each on 16 vCPUs (AMD EPYC).", "r²SCAN+rVV10 single points of two or three slabs that differ in their far faces, for the ranking, in our DFT code (45 to 54 atoms): 182 s on 16 vCPUs (Intel Xeon).", "HSE06 band edges of GeO₂, at listed points and over the zone, in our DFT code (9 atoms): 12 s on 16 vCPUs (Intel Xeon).", "HSE06 band edges of AlPO₄, at listed points and over the zone, in our DFT code (18 atoms): 22 s on 16 vCPUs (AMD EPYC)."]}